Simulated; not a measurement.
{"reaction": "Hf(CH3O)(MeCp)2(CH3) + SiH(NH2)3 → HfH(MeCp)2(CH3) + Si(NH2)3(OCH3)", "site": "SiH(NH2)3 stands for a hydride on nitride. The surface is silicon nitride.", "what": "Exchange. It breaks Hf–O and Si–H, and makes Hf–H and Si–O.", "abbreviations": {"MeCp": "methylcyclopentadienyl, C6H7"}, "about": "In area-selective deposition, unwanted growth often starts at a few sites or flaws of the surface that should stay bare. This is one first reaction at such a site, of a precursor, a fragment of one, an inhibitor, a co-reactant or a by-product. The second reactant is a small molecule that stands for one site of a surface, and its other groups only cap the bonds that would go on into the solid. It's free in the gas, so it lacks the solid's stiffness, crowding and neighbouring sites, and a cap that bends round and binds can set a value or a trend. Each molecule is taken as a monomer, though some dimerise, as many of Al's do. The entropies and rates are those of two free molecules, so they don't give a chance of sticking to a surface. The reaction was listed by rule, so the same pair may react faster in another way, and its molecules may never have been made. A complex may be held by a cap, and needn't be the lowest. Formulas show which atoms were joined at the start, and no multiple bonds.", "method": {"program": "PySCF 2.15.1, in Gaussian basis sets with density fitting. Elements beyond Kr have scalar-relativistic core potentials, and lighter ones no relativity.", "search": "The learned potential OrbMol-v2 searched each molecule's shapes, conformers and spins. It sought the path from random guesses with the bonds half made, and by drawing the free molecules together, and followed each saddle down on both sides. Isomers of one complex are taken to interconvert freely.", "structures": "The lowest few forms of each molecule and the lowest path's saddles were relaxed in ωB97X-D3(BJ), in def2-TZVP with def2-SVP on C and H. So were that path's intermediates, and the reactants' complex and the deepest one where the potential binds them by over 34 kJ/mol, in one whole spin. That functional also gave the harmonic vibrations (by finite differences), the dipoles, the Mayer bond orders and the Hirshfeld charges, whose free atoms are spherical, spin-restricted Hartree–Fock ones.", "energies": "Single points on those structures in def2-TZVPD, with no counterpoise correction. ωB97M-V is the main method, and each molecule has the spin that is lowest in it. Open shells are unrestricted, and so is a singlet saddle, pair's complex or molecule with a partly filled d shell, where ωB97X-D3(BJ) finds that lower. Those states were tested for stability only in that functional, from which the others start. The d⁰ molecules of Cr, Ru and Os were tested too, unless a doubt says otherwise, but are taken as open shells only where all four functionals prefer that by 8 kJ/mol or more, since exact exchange favours it. Other singlet molecules are restricted and untested. r²SCAN has no exact exchange, and usually puts barriers too low. Spin–orbit coupling is left out, but for the levels of free O, OH and halogen atoms, which are from separate first-order PBE0 runs in our DFT code.", "thermal_terms": "Ideal gases at 1 bar, of rigid rotors with unscaled harmonic vibrations, each in one conformer. The entropy of modes under about 100 cm⁻¹ is damped by Grimme's formula. All the methods share these terms.", "rates": "Transition-state theory from the free reactants over each saddle, with Eckart's tunnelling. That is in series with their meeting, as hard spheres 5 Å across, and with the products' parting, by detailed balance with such a meeting (or for a single product, with its falling apart at kT/h). They're forward rates, in the limit of high pressure, with any complex in a steady state. An error of 10 kJ/mol changes one eightfold at 300 °C. The shared entropies' error can be tenfold too, and isn't in the spread."}, "known_errors": ["Against measurements on small molecules, ωB97M-V missed three of our five marks. Its reaction enthalpies are off by 7 kJ/mol on average (8%) in 27 cases with no transition metal, which passed, and by 20 (24%) in 14 with one, which missed. Its 16 rates of abstraction are off threefold on average, which passed. Its 12 other rates are off twentyfold, and their changes between like cases by 106%, which missed. The worst are its only two of transition metals: Ti(NMe2)4 with NH3 is ten million times too slow, for no known reason, and Fe(CO)4 with H2, which changes spin, 20,000 times too fast. Its 20 activation energies are off by 7 kJ/mol (42%), which missed. In that order CCSD(T), which lacks that Ti case, is off by 6%, 16%, elevenfold, eightfold and 21%. Four more cases have no calculated rate. Nearly all the rates are of silanes and germanes, and none is of Mo, W, Ru, Rh or Ir, nor of an exchange between centres, a silylation, an addition to an oxo or a transfer of O.", "In 47 random cases with a rate, most of them small, a separate search from other random starts gave one over ten times higher in 1 (2%), by 300,000 times, and over ten times lower in 2.", "DFT refines only the potential's lowest saddle for a stage, unless that fails. ", "No site's model was checked against a measurement on a surface. So a small difference between two sites may be chance."], "molecules": {"Hf(CH3O)(MeCp)2(CH3)": {"spin": "singlet", "reacting_bonds": ["Hf–O 1.95 Å, order 1.03"], "charges_e": ["Hf +0.56"], "dipole_D": 1.67, "symmetry_number": 1}, "SiH(NH2)3": {"spin": "singlet", "reacting_bonds": ["Si–H 1.49 Å, order 0.95"], "charges_e": ["Si +0.42"], "dipole_D": 1.11, "symmetry_number": 1}, "HfH(MeCp)2(CH3)": {"spin": "singlet", "reacting_bonds": ["Hf–H 1.86 Å, order 0.96"], "charges_e": ["Hf +0.47"], "dipole_D": 2.0, "symmetry_number": 1}, "Si(NH2)3(OCH3)": {"spin": "singlet", "reacting_bonds": ["Si–O 1.65 Å, order 1.14"], "charges_e": ["Si +0.49"], "dipole_D": 1.19, "symmetry_number": 1}}, "reaction_enthalpy_at_298_K_kJ_mol": {"ωB97M-V": 28.0, "PW6B95-D3(BJ)": 34.1, "PBE0-D3(BJ)": 29.5, "r²SCAN-D4": 33.5, "range": "6.1 kJ/mol, 20% of their mean size", "signs": "agree"}, "of_which_zero_point_kJ_mol": -3.0, "reaction_entropy_at_298_K_J_mol_K": 13.5, "ωB97M-V_reaction_free_energy_at_1_bar_kJ_mol": {"100 °C": 23.0, "200 °C": 21.7, "300 °C": 20.4, "400 °C": 19.0}, "paths": [{"whole_spin": "singlet", "tries": 272, "path": "The lowest that one search found. A lower one may exist.", "another_search": "Those tries were in two searches, and the other's path is 3.2 powers of ten slower at 300 °C in ωB97M-V.", "stages": [{"saddle_between": "the reactants' complex and an intermediate with both the old and the new bonds, by descents in DFT", "imaginary_mode_cm-1": "88i", "enthalpy_over_the_free_reactants_at_298_K_kJ_mol": {"ωB97M-V": 11.3, "PW6B95-D3(BJ)": 7.6, "PBE0-D3(BJ)": 16.2, "r²SCAN-D4": 20.7, "range": "13.1 kJ/mol, 94% of their mean size", "signs": "agree"}, "of_which_zero_point_kJ_mol": 8.9, "entropy_at_298_K_J_mol_K": -210.1, "parting": ["Hf–O 2.04 Å, order 0.68", "Si–H 1.49 Å, order 0.81"], "forming": ["Hf–H 2.36 Å, order 0.15", "Si–O 2.39 Å, order 0.14"], "charge_on_the_first_reactants_atoms_e": 0.06, "structure_Å": "Hf 0.00 0.00 0.00; C 1.19 0.03 1.95; H 1.56 1.04 2.16; H 0.56 -0.27 2.81; H 2.06 -0.64 1.94; C -0.31 0.90 -3.48; H -0.94 0.01 -3.56; H 0.25 1.00 -4.43; H -0.96 1.78 -3.38; C 0.65 0.82 -2.32; C 1.52 -0.25 -2.02; H 1.56 -1.21 -2.55; C 2.34 0.12 -0.93; H 3.10 -0.50 -0.45; C 1.99 1.45 -0.56; H 2.43 2.02 0.25; C 0.95 1.87 -1.41; H 0.42 2.82 -1.37; C -2.22 -1.39 2.38; H -3.26 -1.11 2.15; H -1.74 -0.53 2.89; H -2.23 -2.23 3.08; C -1.49 -1.75 1.12; C -0.18 -2.32 1.02; H 0.46 -2.57 1.87; C 0.14 -2.49 -0.34; H 1.07 -2.91 -0.72; C -0.96 -2.02 -1.11; H -1.04 -2.03 -2.20; C -1.96 -1.59 -0.21; H -2.93 -1.17 -0.47; C -0.98 2.33 1.92; H -1.90 2.92 2.09; H -0.74 1.82 2.86; H -0.16 3.04 1.71; O -1.17 1.43 0.87; N -2.07 3.35 -0.88; H -2.59 4.06 -1.36; H -1.59 3.72 -0.08; Si -2.78 1.78 -0.87; H -1.80 0.75 -1.33; N -3.84 1.34 0.41; H -3.50 1.13 1.33; H -4.71 0.89 0.19; N -3.87 1.72 -2.23; H -4.70 2.30 -2.24; H -3.49 1.65 -3.16"}], "lowest_complexes_found": [{"what": "an intermediate with both the old and the new bonds", "enthalpy_over_the_free_reactants_at_298_K_kJ_mol": {"ωB97M-V": 6.7, "PW6B95-D3(BJ)": -1.8, "PBE0-D3(BJ)": 6.3, "r²SCAN-D4": 11.6, "range": "13.4 kJ/mol, of values near zero", "signs": "too near zero to tell"}, "entropy_at_298_K_J_mol_K": -231.3, "parting": ["Hf–O 2.16 Å, order 0.42", "Si–H 1.56 Å, order 0.65"], "forming": ["Hf–H 2.03 Å, order 0.33", "Si–O 1.88 Å, order 0.53"], "other_bonds_between_the_two": ["Hf–Si 3.11 Å, order 0.23"], "charge_on_the_first_reactants_atoms_e": 0.14}, {"what": "the products' complex", "enthalpy_over_the_free_reactants_at_298_K_kJ_mol": {"ωB97M-V": -4.8, "PW6B95-D3(BJ)": -5.2, "PBE0-D3(BJ)": -3.4, "r²SCAN-D4": 4.0, "range": "9.2 kJ/mol, of values near zero", "signs": "differ"}, "entropy_at_298_K_J_mol_K": -204.6, "parting": ["Hf–O 3.85 Å, order 0.00", "Si–H 3.16 Å, order 0.00"], "forming": ["Hf–H 1.88 Å, order 0.91", "Si–O 1.64 Å, order 1.16"], "other_bonds_between_the_two": ["Hf–N 2.47 Å, order 0.39"], "charge_on_the_first_reactants_atoms_e": -0.12}]}], "rates": {"°C": [100, 200, 300, 400], "log10_rate_constant_cm3_per_molecule_and_s": {"ωB97M-V": [-19.0, -18.5, -18.2, -17.9], "PW6B95-D3(BJ)": [-18.5, -18.1, -17.9, -17.7], "PBE0-D3(BJ)": [-19.7, -19.1, -18.7, -18.3], "r²SCAN-D4": [-20.3, -19.6, -19.1, -18.7], "range": [1.8, 1.5, 1.2, 1.0]}, "ωB97M-V_log10_chance_per_collision": [-9.5, -9.0, -8.7, -8.5], "ωB97M-V_limited_at_300_°C_by": "a saddle", "ωB97M-V_tunnelling_factor_at_the_highest_saddle": [1.0, 1.0, 1.0, 1.0]}, "doubts": ["Some of these results are doubtful; see the notes after them."], "notes_on_the_results": {"doubts": ["In DFT the singlet path stops at an intermediate, and the rest of the way wasn't followed, so a higher saddle may have been missed."]}, "run_times": ["search over shapes, conformers and spins, with the learned potential OrbMol-v2, 2 runs (32 to 36 atoms): 297 to 305 s each on 16 vCPUs (AMD EPYC).", "ωB97X-D3(BJ) relaxations and vibrations, and single points in four functionals, in PySCF, 2 runs (32 to 36 atoms): 3,565 to 8,254 s each on 16 vCPUs (AMD EPYC).", "search over shapes, conformers and spins, with the learned potential OrbMol-v2, 2 runs (11 to 15 atoms): 30 to 46 s each on 4 vCPUs (AMD EPYC).", "ωB97X-D3(BJ) relaxations and vibrations, and single points in four functionals, in PySCF, 2 runs (11 to 15 atoms): 147 to 573 s each on 8 vCPUs (AMD EPYC).", "search for a reaction's path, with the learned potential OrbMol-v2 (47 atoms): 7,727 s on 16 vCPUs (AMD EPYC).", "ωB97X-D3(BJ) saddle search and vibrations, and single points in four functionals, in PySCF, 3 runs (47 atoms): 12,005 to 36,894 s each on 32 vCPUs (AMD EPYC).", "ωB97X-D3(BJ) relaxation of a complex, its vibrations, and single points in four functionals, in PySCF, 2 runs (47 atoms): 12,667 to 18,940 s each on 32 vCPUs (AMD EPYC).", "search for a reaction's path, with the learned potential OrbMol-v2 (47 atoms): 5,617 s on 32 vCPUs (AMD EPYC)."]}